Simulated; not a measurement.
{"formula": "Fr2SCl6", "space_group": "Fm-3m", "property": "effective masses", "method": {"name": "r²SCAN+rVV10 without spin–orbit coupling or phonons, as the bare bands' conductivity masses, averaged over each edge's carriers at 300 K", "program": "The DFT code and BoltzTraP2 26.3.1"}, "notes": ["The distance to the next band is the least at one k-point, among the states within 0.1 eV of the edge.", "The remaining notes are on the crystal's structure and ground state.", "Nearly all the compounds of Fr from which the hull is built are copies of like elements' compounds, so a missing competing phase is likelier than usual.", "The gap of a halide in r²SCAN+rVV10 is typically 25 to 35% too narrow, by our tests."], "caution": "Some of these results are doubtful; see the notes after them.", "values": {"electron_mass_mₑ": 0.73, "electron_density_of_states_mass_mₑ": 1.8, "effective_density_of_conduction_states_at_300_K_per_cm3": 5.8e+19, "conduction_bottom_at": "L", "distance_to_the_next_conduction_band_eV": 0.7, "hole_mass_mₑ": 3.1, "hole_density_of_states_mass_mₑ": 10, "effective_density_of_valence_states_at_300_K_per_cm3": 8e+20, "valence_top_at": "W", "distance_to_the_next_valence_band_eV": 0.31}, "structure": {"cell": {"a": 10.296}, "sites": [["Fr", "8c", 0.25, 0.25, 0.25], ["S", "4a", 0, 0, 0], ["Cl", "24e", 0.2273, 0, 0]], "relaxed_in": "r²SCAN+rVV10", "starting_structure": "a guess, made by putting other elements into another crystal's structure, with its cell estimated from like compounds, by learned potentials and a fit to DFT's volumes"}, "ground_state": {"method": "r²SCAN+rVV10", "program": "dft", "energy_above_hull_meV_per_atom": 0, "magnetic_order": "none"}, "notes_on_the_results": {"on_the_method": {"known_error": "We have no test on bands as narrow as its holes', whose masses depend strongly on the functional, and whose real carriers often hop as small polarons, while in our tests the electrons' masses of 12 semiconductors were 8% off HSE06's."}}, "run_times": {"this_property": ["r²SCAN+rVV10 single point with band energies (9 atoms, 4×4×4 k-mesh, bands at 16 k-points): 20 s on 4 vCPUs (Intel Xeon).", "r²SCAN+rVV10 single point with band energies, 4 runs (9 atoms, 4×4×4 k-mesh): from 12 s (bands at 91 k-points) to 36 s (bands at 320 k-points) on 16 vCPUs, summing to 78 s.", "BoltzTraP2, band interpolation and Boltzmann transport (9 atoms, 6 bands, 252 irreducible k-points): 6 s on 4 vCPUs (Intel Xeon).", "Together these used 23 vCPU-minutes."]}}